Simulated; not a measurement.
{"formula": "La3AgGeTe7", "space_group": "P6_3", "property": "Bader charges", "method": {"name": "r²SCAN+rVV10, with Bader's analysis of the density", "program": "our DFT code", "known_error": "In our tests on over 100 crystals, our DFT code's and VASP's mean charges of an element differed by 0.01 e in the median, and by about 0.3 e at most, in perchlorates, where our DFT code's match a calculation with all the electrons."}, "notes": ["Sites are numbered by element in the order of the structure's list, and are given only where an element's atoms differ by 0.05 e or more.", "A Bader charge is not an oxidation state: in a salt it's usually smaller, and in an alloy it also counts how the atoms share the space.", "Our own script averages the atoms' charges, and gives any maximum of the density on a bond between two like atoms of a non-metal or metalloid to those atoms.", "The values leave out spin–orbit coupling.", "The remaining notes are on the crystal's structure and ground state.", "r²SCAN+rVV10 puts Cu's and Ag's filled d levels too high, so such a compound's gap is typically 0.6 to 1.1 eV too narrow, and can close.", "With spin–orbit coupling a gap in r²SCAN+rVV10 is usually too narrow, so it needn't be nearer the real one than the gap without."], "caution": "The crystal's structure or ground state is in some doubt; see the notes after the results.", "structure": {"cell": {"a": 11.553, "c": 6.587}, "sites": [["Ag", "2a", 0, 0, 0], ["La", "6c", 0.1305, 0.3562, 0.0337], ["Ge", "2b", "1/3", "2/3", 0.621], ["Te", "2b", "1/3", "2/3", 0.2329], ["Te", "6c", 0.0987, 0.2679, 0.5202], ["Te", "6c", 0.0965, 0.5791, 0.7795]], "relaxed_in": "r²SCAN+rVV10", "starting_structure": "a guess, made by putting other elements into another crystal's structure, and relaxing or resizing it with learned potentials"}, "values": {"mean_charges_e": {"Ag": 0.0, "La": 1.74, "Ge": 0.44, "Te": -0.81}, "charges_of_unlike_sites_e": {"Te1": -0.72, "Te2": -0.95, "Te3": -0.69}, "mean_basin_volumes_Å3": {"Ag": 22.1, "La": 23.3, "Ge": 18.8, "Te": 38.5}}, "ground_state": {"method": "r²SCAN+rVV10", "program": "our DFT code", "energy_above_hull_meV_per_atom": 4, "magnetic_order": "none"}, "notes_on_the_results": {"notes": ["The remaining notes are on the crystal's structure and ground state.", "The ground state's band edges weren't searched for again with spin–orbit coupling, so its gap with that may be too wide."]}, "run_times": {"this_property": ["Our DFT code, r²SCAN+rVV10 single point with Bader charges (24 atoms, 96 k-points): 49 s on 16 vCPUs (AMD EPYC)."]}}